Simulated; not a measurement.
{"formula": "Ra3Si4P6", "space_group": "P2_1/m", "property": "orbital make-up of the electronic states", "method": {"name": "r²SCAN+rVV10, with Löwdin's projections of the states", "program": "our DFT code", "known_error": "In our tests on 61 crystals, our DFT code and VASP agreed within 0.05 eV on a centre and 1 point on a share nine times in ten, but another choice of orbitals often changes a share by 10 to 60% of itself, and typically moves a centre by 0.1 eV, or by 0.3 for an early metal's d and 0.7 for a metal's p."}, "notes": ["Our DFT code projects the states on free atoms' orbitals, made orthogonal by Löwdin's method, and our own script averages over energy, so counts and shares are approximate.", "A shell's centre is the mean energy of the middle 80% of its filled states, over all its element's atoms, and its marks are the means around their 10% and 90% points. Its count includes its share of the bonds, so a formally empty shell has one too.", "Energies are from the valence-band top, and states are counted down to −17 eV. A shell may have gaps between its marks, so its centre is a mean and needn't be a level. Weight in a distant band can pull a mark far out, and the centre too.", "The shares of the highest filled and the lowest empty state are means over any states that are degenerate with them. Those within 0.3 eV can differ, since a flatter band nearby can outweigh that state.", "The rest of the states lies in shells that aren't named, such as most elements' outer s, or in no orbital, as between the atoms. Most metals' empty p shells aren't projected on, so their neighbours' counts and shares take in part of that weight.", "The empty d shell of Ra is projected on for the shares, and not for the counts.", "The d shell of Ra is wide enough to take in part of the neighbours' states, so its weight in the filled states can be too high.", "The values leave out spin–orbit coupling.", "The remaining notes are on the crystal's structure and ground state.", "Nearly all the compounds of Ra from which the hull is built are copies of like elements' compounds, so a missing competing phase is likelier than usual."], "caution": "The crystal's structure or ground state is in some doubt; see the notes after the results.", "values": {"filled_shells": {"Si 3p": {"electrons_per_atom": 2.5, "centre_eV": null, "lower_mark_eV": null, "upper_mark_eV": -1.6}, "P 3p": {"electrons_per_atom": 4.2, "centre_eV": -2.39, "lower_mark_eV": -6.4, "upper_mark_eV": -0.7}}, "shares_within_0.3_eV_of_the_valence_band_top_percent": {"P 3p": 88, "Ra 6d": 5, "Si 3p": 3, "the rest": 5}, "shares_within_0.3_eV_of_the_conduction_band_bottom_percent": {"Ra 6d": 36, "Si 3p": 23, "P 3p": 13, "the rest": 28}, "shares_of_the_highest_filled_state_percent": {"P 3p": 90, "Si 3p": 5, "the rest": 5}, "shares_of_the_lowest_empty_state_percent": {"Ra 6d": 47, "Si 3p": 19, "P 3p": 11, "the rest": 23}}, "structure": {"cell": {"a": 7.595, "b": 7.399, "c": 11.78, "beta": 99.25}, "sites": [["Ra", "2e", 0.001, 0.25, 0.0029], ["Ra", "2e", 0.4113, 0.25, 0.6453], ["Ra", "2e", 0.9087, 0.25, 0.6365], ["Si", "2e", 0.3236, 0.25, 0.2944], ["Si", "2e", 0.8238, 0.25, 0.2941], ["Si", "4f", 0.4776, 0.5793, 0.9111], ["P", "2e", 0.1017, 0.25, 0.4071], ["P", "2e", 0.6026, 0.25, 0.4095], ["P", "4f", 0.2053, 0.5043, 0.819], ["P", "4f", 0.2961, 0.0043, 0.1814]], "relaxed_in": "r²SCAN+rVV10", "starting_structure": "a guess, made by putting other elements into another crystal's structure, with its cell estimated from like compounds, by learned potentials and a fit to DFT's volumes"}, "ground_state": {"method": "r²SCAN+rVV10", "program": "our DFT code", "energy_above_hull_meV_per_atom": 0, "magnetic_order": "none"}, "notes_on_the_results": {"notes": ["Part of Si 3p lies far down, among the s bands, which pull its lower mark down to −10.8 eV, and can pull its centre too, which comes out at −4.85 eV, so neither is given as a value.", "The remaining notes are on the crystal's structure and ground state.", "At its size, the gap in r²SCAN+rVV10 is typically 20 to 40% too narrow, by our tests, and can be under half the real one."]}, "run_times": {"this_property": ["Our DFT code, r²SCAN+rVV10 single point with density of states, 2 runs (26 atoms, 48 k-points, 320-point k-mesh for the density of states): 1.8 to 2.6 min each on 16 vCPUs (Intel Xeon).", "Of these, the runs added for the analysis of the shells (methods run: r²SCAN+rVV10) used 42 vCPU-minutes.", "Of these, the runs added for the analysis of the band edges (methods run: r²SCAN+rVV10) used 28 vCPU-minutes.", "A calculation may also rest on runs that weren't added for it."]}}